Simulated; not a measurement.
{"formula": "Fr2YAgF6", "space_group": "Fm-3m", "property": "electric field gradients and quadrupole couplings", "method": {"name": "r²SCAN", "program": "dft", "known_error": "In our tests on 74 crystals, 83 quadrupole couplings of various elements lay typically 10% from the measured ones, and within 25% four times in five, though small ones can be far off."}, "notes": ["The gradients are for atoms at rest. Vzz is the tensor's principal value of largest size.", "The values leave out spin–orbit coupling.", "The remaining notes are on the crystal's structure and ground state.", "Nearly all the compounds of Fr from which the hull is built are copies of like elements' compounds, so a missing competing phase is likelier than usual.", "r²SCAN puts Cu's and Ag's filled d levels too high, so such a compound's gap is typically 1 to 2 eV too narrow, and can close."], "structure": {"cell": {"a": 9.294}, "sites": [["Fr", "8c", 0.25, 0.25, 0.25], ["Ag", "4a", 0, 0, 0], ["Y", "4b", 0.5, 0.5, 0.5], ["F", "24e", 0.2662, 0, 0]], "relaxed_in": "r²SCAN", "starting_structure": "a guess, made by putting other elements into another crystal's structure, with its cell estimated from like compounds, by learned potentials and a fit to DFT's volumes"}, "values": {"sites": {"Fr": {"Vzz_1e21_V_per_m2": 0.0}, "Ag": {"Vzz_1e21_V_per_m2": 0.0}, "Y": {"Vzz_1e21_V_per_m2": 0.0}, "F": {"Vzz_1e21_V_per_m2": 2.8, "asymmetry": 0.0, "Vzz_axis": "along ⟨100⟩ (towards a neighbouring Y)"}}}, "ground_state": {"method": "r²SCAN", "program": "dft", "energy_above_hull_meV_per_atom": 0, "magnetic_order": "none"}, "notes_on_the_results": {"notes": ["Among the atoms of F, Vzz lies along 3 different directions.", "By Löwdin's projections, F's p orbital along the axis of Vzz holds 1.87 electrons, and the two across it 1.92 each on average. These counts move charge from anions to cations, so they compare only between sites with like neighbours, and to about 0.03 electron. In our tests an imbalance of under 0.2 electron followed the gradient poorly."]}, "run_times": {"this_property": ["r²SCAN single point with electric field gradients (10 atoms, 6×6×6 k-mesh): 12 s on 4 vCPUs (Intel Xeon).", "r²SCAN single point (10 atoms, 6×6×6 k-mesh): 13 s on 4 vCPUs (Intel Xeon).", "Together these used 1.7 vCPU-minutes."]}}